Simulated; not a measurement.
{"material": "amorphous Al₃₂Si₃₂Ta₂₂Y₁₄ oxide", "family": "silicate, aluminate and oxynitride glasses", "design": {"Al": 32, "Mg": 0, "Sr": 0, "La": 0, "Y": 14, "Sc": 0, "Ta": 22, "Ti": 0, "nitrogen": 0}, "nominal_atomic_percent": {"Al": 11.11, "Si": 11.11, "Ta": 7.64, "Y": 4.86, "O": 65.28}, "method": "One small cell of this glass, which a learned potential quenched from the melt. r²SCAN in the DFT code relaxed the atoms without spin, in a cell whose volume the potential had set, and HSE06 was run on the result. A gap lies between a cell's highest filled and lowest empty levels at Γ, so tail and defect states count. The formation energy is from the elements' crystals and O₂ and N₂ molecules, with no correction. The quench is many orders of magnitude faster than any real melt's, and the glass has no hydrogen or pores, so a deposited film may be denser or lighter. This composition may crystallise or unmix when it is really melted.", "check_against_measurements": "None of these values has been checked against measurements.", "atoms_in_the_cell": {"Al": 9, "O": 51, "Si": 9, "Ta": 6, "Y": 3}, "shows_crystalline_order": false, "formation_energy_ev_per_atom": -3.094, "r2scan_gap_ev": 3.962, "hse06_gap_ev": 5.148, "relaxation": {"converged": true, "steps": 7, "energy_change_ev": -0.2, "largest_force_left_ev_per_angstrom": 0.025}, "structure_from_the_learned_potential": {"cubic_cell_side_angstrom": 10.244, "positions_angstrom": {"Al": [[3.958, 8.45, 3.154], [2.253, 2.036, 5.803], [3.215, 1.595, 2.982], [8.425, 3.593, 9.879], [4.403, 4.255, 4.567], [6.419, 7.825, 8.265], [4.091, 9.209, 9.302], [8.197, 0.514, 0.241], [5.206, 0.672, 1.471]], "O": [[3.306, 5.68, 4.582], [4.698, 8.138, 4.778], [10.009, 5.209, 7.669], [8.66, 2.153, 0.619], [10.108, 6.986, 9.884], [4.674, 5.658, 0.398], [4.692, 4.519, 6.324], [7.892, 7.447, 1.327], [6.777, 7.872, 6.416], [1.643, 3.468, 9.173], [0.316, 8.952, 8.106], [1.901, 1.854, 1.749], [8.427, 4.831, 2.494], [2.246, 0.715, 4.466], [4.791, 3.689, 8.883], [2.418, 5.987, 7.941], [5.908, 8.279, 10.034], [8.476, 4.396, 5.078], [3.403, 2.315, 7.139], [1.03, 4.605, 3.042], [7.716, 9.586, 4.162], [2.184, 8.924, 6.335], [7.442, 0.601, 8.873], [6.022, 2.347, 6.92], [9.393, 9.527, 0.147], [7.448, 6.574, 4.081], [0.01, 9.477, 4.753], [4.658, 0.431, 10.092], [4.487, 2.225, 1.753], [5.718, 8.14, 2.533], [3.463, 2.778, 4.365], [1.066, 3.393, 5.734], [5.748, 6.122, 8.258], [3.256, 7.992, 10.225], [3.346, 6.91, 2.315], [0.259, 7.059, 2.468], [7.018, 4.573, 10.034], [4.111, 10.174, 2.693], [9.767, 4.576, 0.29], [2.59, 10.188, 8.789], [0.686, 6.341, 5.14], [2.231, 8.381, 3.834], [1.169, 0.955, 6.803], [4.774, 8.548, 7.834], [8.565, 3.082, 8.187], [6.018, 4.384, 3.868], [9.347, 1.423, 3.468], [8.559, 0.933, 5.961], [2.045, 5.691, 0.526], [6.892, 10.117, 1.352], [8.117, 8.025, 8.585]], "Si": [[1.63, 9.485, 4.865], [4.687, 3.236, 7.289], [7.502, 4.962, 3.857], [3.383, 6.59, 0.705], [1.555, 9.864, 7.591], [5.604, 5.046, 9.462], [9.519, 8.409, 9.214], [9.032, 0.278, 4.516], [6.606, 8.438, 1.211]], "Ta": [[1.773, 6.218, 3.523], [6.61, 8.136, 4.635], [1.17, 5.233, 9.084], [7.683, 1.676, 7.418], [10.166, 4.799, 5.874], [9.322, 6.24, 1.356]], "Y": [[3.958, 6.865, 6.677], [3.051, 2.017, 10.005], [0.017, 2.82, 2.163]]}}, "structure_relaxed_by_dft": {"cubic_cell_side_angstrom": 10.244, "positions_angstrom": {"Al": [[3.966, 8.444, 3.175], [2.241, 2.043, 5.826], [3.179, 1.58, 3.002], [8.442, 3.626, 9.859], [4.435, 4.213, 4.559], [6.411, 7.851, 8.277], [4.063, 9.241, 9.276], [8.155, 0.543, 0.233], [5.172, 0.675, 1.487]], "O": [[3.345, 5.64, 4.526], [4.726, 8.09, 4.781], [9.994, 5.266, 7.684], [8.637, 2.177, 0.603], [10.094, 7.024, 9.903], [4.693, 5.664, 0.415], [4.713, 4.523, 6.304], [7.914, 7.5, 1.376], [6.773, 7.86, 6.406], [1.62, 3.479, 9.16], [0.295, 8.998, 8.12], [1.865, 1.839, 1.752], [8.467, 4.794, 2.5], [2.203, 0.715, 4.484], [4.805, 3.726, 8.873], [2.437, 5.965, 7.938], [5.94, 8.271, 10.04], [8.476, 4.331, 5.082], [3.411, 2.326, 7.156], [1.208, 4.539, 2.984], [7.697, 9.591, 4.169], [2.172, 8.971, 6.363], [7.431, 0.62, 8.846], [6.02, 2.353, 6.927], [9.348, 9.566, 0.133], [7.452, 6.51, 4.095], [0.004, 9.461, 4.769], [4.634, 0.436, 10.105], [4.428, 2.218, 1.751], [5.727, 8.154, 2.538], [3.464, 2.756, 4.384], [1.05, 3.416, 5.723], [5.712, 6.158, 8.254], [3.278, 7.982, 10.176], [3.334, 6.939, 2.293], [0.26, 6.979, 2.444], [7.046, 4.628, 10.006], [4.087, 10.17, 2.706], [9.781, 4.592, 0.291], [2.574, 10.208, 8.797], [0.7, 6.264, 5.115], [2.245, 8.356, 3.877], [1.133, 1.014, 6.845], [4.786, 8.584, 7.821], [8.596, 3.075, 8.175], [6.047, 4.292, 3.843], [9.338, 1.405, 3.487], [8.575, 0.912, 5.981], [2.078, 5.691, 0.492], [6.861, 10.148, 1.35], [8.118, 8.019, 8.566]], "Si": [[1.622, 9.471, 4.877], [4.688, 3.254, 7.294], [7.521, 4.901, 3.85], [3.396, 6.607, 0.685], [1.525, 9.912, 7.604], [5.607, 5.081, 9.457], [9.496, 8.441, 9.217], [9.022, 0.258, 4.535], [6.606, 8.459, 1.219]], "Ta": [[1.815, 6.161, 3.506], [6.634, 8.092, 4.631], [1.195, 5.236, 9.08], [7.686, 1.696, 7.404], [10.137, 4.786, 5.915], [9.297, 6.254, 1.324]], "Y": [[3.988, 6.872, 6.676], [3.042, 2.007, 10.055], [10.232, 2.795, 2.156]]}}, "run_times": ["a learned potential's quench at 7 K/ps in LAMMPS, 4 melts to a run, 4 runs (397 to 400 atoms): 3,955 to 4,462 s each on 4 vCPUs (AMD EPYC).", "a learned potential's quench of 6 small cells in LAMMPS (78 atoms): 250 s on 4 vCPUs (AMD EPYC).", "r²SCAN relaxation, 6 runs (78 to 83 atoms): 28 to 87 s each on 16 vCPUs (AMD EPYC).", "r²SCAN single point, 6 runs (78 to 83 atoms): 6 to 11 s each on 16 vCPUs (AMD EPYC).", "HSE06 single point, 6 runs (78 to 83 atoms): 14 to 30 s each on 16 vCPUs (AMD EPYC, Intel Xeon)."]}